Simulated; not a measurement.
{"formula": "KYNb6F18", "space_group": "R3", "property": "effective masses", "method": {"name": "r²SCAN without spin–orbit coupling or phonons, as the bare bands' conductivity masses, averaged over each edge's carriers at 300 K", "program": "The DFT code and BoltzTraP2 26.3.1"}, "notes": ["A carrier's mass is the harmonic mean over directions.", "The distance to the next band is the least at one k-point, among the states within 0.1 eV of the edge.", "A density-of-states mass gives the effective density of states at 300 K, and can lie under the conductivity mass where a band isn't parabolic.", "Values are capped at 50 mₑ. A heavier mass is only rough, and the interpolation's noise can make it far too light.", "Coordinates of k are in the reciprocal axes of the conventional cell.", "The remaining notes are on the crystal's structure and ground state.", "The gap of a halide in r²SCAN is typically 25 to 35% too narrow, by our tests."], "caution": "Some of these results are doubtful; see the notes after them.", "structure": {"cell": {"a": 7.936, "c": 22.225}, "sites": [["K", "3a", 0, 0, -0.0089], ["Y", "3a", 0, 0, 0.2683], ["Nb", "9b", 0.0481, 0.2198, 0.8178], ["Nb", "9b", 0.1634, 0.7164, 0.3837], ["F", "9b", 0.0131, 0.2241, 0.2096], ["F", "9b", 0.0406, 0.2507, 0.4323], ["F", "9b", 0.0566, 0.2508, 0.6621], ["F", "9b", 0.1216, 0.6927, 0.992], ["F", "9b", 0.1444, 0.7231, 0.7635], ["F", "9b", 0.161, 0.7156, 0.5456]], "relaxed_in": "r²SCAN", "starting_structure": "a guess, made by putting other elements into another crystal's structure, and relaxing or resizing it with learned potentials"}, "values": {"electron_mass_mₑ": "over 50", "electron_masses_by_direction_mₑ": {"in the ab plane": "over 50", "along c": "over 50"}, "electron_density_of_states_mass_mₑ": 38, "effective_density_of_conduction_states_at_300_K_per_cm3": 5.9e+21, "conduction_bottom_at": "zone-boundary point k = (0, 0.5, 1)", "distance_to_the_next_conduction_band_eV": 0.04, "hole_mass_mₑ": "over 50", "hole_masses_by_direction_mₑ": {"in the ab plane": "over 50", "along c": "over 50"}, "hole_density_of_states_mass_mₑ": 29, "effective_density_of_valence_states_at_300_K_per_cm3": 3.9e+21, "valence_top_at": "zone-boundary point k = (0, 0, 1.5)", "distance_to_the_next_valence_band_eV": 1.13}, "ground_state": {"method": "r²SCAN", "program": "dft", "energy_above_hull_meV_per_atom": 1, "magnetic_order": "none"}, "notes_on_the_results": {"notes": ["Electrons, whose edge lies at the zone-boundary point k = (0, 0.5, 1): 500 mₑ in the ab plane and 11000 along c, with a harmonic mean of 740. Their density-of-states mass, with all bands and valleys, is 38.0 mₑ. At the edge's own wavevector, the next band lies 0.04 eV higher. Among the states within 0.1 eV of the edge, that vertical distance is no smaller.", "The valence band comes within 0.02 eV of its top at the zone-boundary point k = (0, 0.5, 1) too.", "Holes, whose edge lies at the zone-boundary point k = (0, 0, 1.5): 780 mₑ in the ab plane and 210 along c, with a harmonic mean of 410. Their band comes within 0.02 eV of that edge at the zone-boundary point k = (0, 0.5, 1), where the gap counts as direct. Their density-of-states mass, with all bands and valleys, is 28.9 mₑ. At the edge's own wavevector, the next band lies 1.19 eV lower. Among the states within 0.1 eV of the edge, that vertical distance falls to about 1.13 eV."], "on_the_method": {"known_error": "We have no test on bands as narrow as its electrons' and holes', whose masses depend strongly on the functional, and whose real carriers often hop as small polarons."}}, "run_times": {"this_property": ["r²SCAN single point with band energies, 4 runs (26 atoms, 25 k-points): from 17 s (bands at 30 k-points) to 3.4 min (bands at 320 k-points) on 16 vCPUs, summing to 5.0 min.", "r²SCAN single point with band energies (26 atoms, 25 k-points, bands at 2 k-points): 23 s on 4 vCPUs (Intel Xeon).", "BoltzTraP2, band interpolation and Boltzmann transport (26 atoms, 9 bands, 30 irreducible k-points): 5 s on 4 vCPUs (AMD EPYC).", "Together these used 81 vCPU-minutes."]}}